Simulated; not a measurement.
{"series": "Paramagnetic pairs with Ga on a site of Al in wurtzite AlN, at the charge 0", "what_changes": "its partner (a small v is a vacancy)", "about": "These values are gathered from the members' own records, and the series may have further members that aren't given here. A pair of members is compared in the methods that have both. The methods disagree on it if two put it in opposite orders, each by more than any stated margin, and it's otherwise too close to tell if one is within that margin. Signs are counted likewise. A percentage is null where the mean size is within the margin. Agreement between methods doesn't show that they're right.", "quantities": [{"quantity": "the principal hyperfine coupling of ²⁷Al, for the shell and along the axis where it's largest in HSE06, in MHz", "methods_and_checks": ["These are calculated by DFT in VASP, in HSE06, a dielectric-dependent PBE0, r²SCAN and PBEsol, all at HSE06's static structure, with no spin–orbit coupling. Even in the hybrids, a small isotropic part can be off by tens of per cent or more for that reason, as each record's tests on radicals show. Each cell has one k-point. For the same spin density a coupling goes as 1/S. Against measured couplings, HSE06's median error in size was 7% for nuclei other than transition-metal guests' own, which passed our check, and 39% for those, which missed it: d³ and d⁵ ions were too small, and the d⁷ and d⁸ ions of Co, Ni and Cu too large."], "members": [{"member": "Be_Al, S = 1/2", "HSE06": -29.0, "DD-PBE0": -28.8, "r²SCAN": -28.5, "PBEsol": -22.1}, {"member": "C_N, S = 1/2", "HSE06": 93.1, "DD-PBE0": 93.2, "r²SCAN": 88.9, "PBEsol": 76.1}, {"member": "Ca_Al, S = 1/2", "HSE06": -28.8, "DD-PBE0": -28.6, "r²SCAN": -26.8, "PBEsol": -19.4}, {"member": "Ge_Al, S = 1/2", "note": "never the lowest charge. In PBEsol this coupling differs between the one k-point and a mesh by 16% of the larger.", "HSE06": 25.7, "DD-PBE0": 25.8, "r²SCAN": 26.0, "PBEsol": 26.3}, {"member": "H_i, S = 1/2", "note": "never the lowest charge", "HSE06": 31.1, "DD-PBE0": 31.5, "r²SCAN": 33.5, "PBEsol": 34.5}, {"member": "Hf_Al, S = 1/2", "note": "In PBEsol this coupling differs between the one k-point and a mesh by 10% of the larger.", "HSE06": 36.9, "DD-PBE0": 37.1, "r²SCAN": 37.8, "PBEsol": 45.0}, {"member": "Li_Al, S = 1", "HSE06": -14.9, "DD-PBE0": -14.8, "r²SCAN": -14.4, "PBEsol": -11.2}, {"member": "Mg_Al, S = 1/2", "HSE06": -27.5, "DD-PBE0": -27.3, "r²SCAN": -23.6, "PBEsol": -16.2}, {"member": "O_N, S = 1/2", "note": "never the lowest charge. In PBEsol this coupling differs between the one k-point and a mesh by 17% of the larger.", "HSE06": 20.5, "DD-PBE0": 20.8, "r²SCAN": 21.5, "PBEsol": 24.2}, {"member": "S_N, S = 1/2", "note": "In PBEsol this coupling differs between the one k-point and a mesh by 25% of the larger.", "HSE06": 40.6, "DD-PBE0": 40.8, "r²SCAN": 41.6, "PBEsol": 48.2}, {"member": "Ti_Al, S = 1/2", "note": "the PAW file's error in its metal's a is large", "HSE06": 21.9, "DD-PBE0": 22.2, "r²SCAN": 23.8, "PBEsol": 27.9}, {"member": "Zn_Al, S = 1/2", "HSE06": -24.9, "DD-PBE0": -24.7, "r²SCAN": -22.1, "PBEsol": -15.9}, {"member": "Zr_Al, S = 1/2", "note": "a small coupling of Zr is rough; the PAW file's error in its metal's a is large", "HSE06": 26.6, "DD-PBE0": 27.0, "r²SCAN": 27.5, "PBEsol": 29.3}, {"member": "v_Al, S = 3/2", "HSE06": -9.04, "DD-PBE0": -8.98, "r²SCAN": -9.02, "PBEsol": -7.84}, {"member": "v_N, S = 1/2", "HSE06": 157.0, "DD-PBE0": 157.0, "r²SCAN": 166.0, "PBEsol": 155.0}], "agreement": {"margin": 1.0, "all methods": {"on_each_member's_sign": {"agree": 15, "disagree": 0}, "on_each_pair's_order": {"agree": 101, "disagree": 1, "too_close_to_tell": 3}}, "DD-PBE0 against HSE06": {"on_each_member's_sign": {"agree": 15, "disagree": 0}, "on_each_pair's_order": {"agree": 103, "disagree": 0, "too_close_to_tell": 2}, "mean_difference": 0.197, "mean_absolute_difference_as_percent_of_the_mean_size": 0.5, "mean_absolute_difference_in_changes_between_members_as_percent_of_their_mean_size": 0.2}, "r²SCAN against HSE06": {"on_each_member's_sign": {"agree": 15, "disagree": 0}, "on_each_pair's_order": {"agree": 103, "disagree": 0, "too_close_to_tell": 2}, "mean_difference": 1.53, "mean_absolute_difference_as_percent_of_the_mean_size": 5.3, "mean_absolute_difference_in_changes_between_members_as_percent_of_their_mean_size": 5.0}, "PBEsol against HSE06": {"on_each_member's_sign": {"agree": 15, "disagree": 0}, "on_each_pair's_order": {"agree": 101, "disagree": 1, "too_close_to_tell": 3}, "mean_difference": 3.64, "mean_absolute_difference_as_percent_of_the_mean_size": 15.8, "mean_absolute_difference_in_changes_between_members_as_percent_of_their_mean_size": 12.7}}}, {"quantity": "the principal hyperfine coupling of ¹⁴N, for the shell and along the axis where it's largest in HSE06, in MHz", "methods_and_checks": ["These are calculated by DFT in VASP, in HSE06, a dielectric-dependent PBE0, r²SCAN and PBEsol, all at HSE06's static structure, with no spin–orbit coupling. Even in the hybrids, a small isotropic part can be off by tens of per cent or more for that reason, as each record's tests on radicals show. Each cell has one k-point. For the same spin density a coupling goes as 1/S. Against measured couplings, HSE06's median error in size was 7% for nuclei other than transition-metal guests' own, which passed our check, and 39% for those, which missed it: d³ and d⁵ ions were too small, and the d⁷ and d⁸ ions of Co, Ni and Cu too large."], "members": [{"member": "Be_Al, S = 1/2", "HSE06": 93.6, "DD-PBE0": 93.0, "r²SCAN": 112.0, "PBEsol": 71.0}, {"member": "C_N, S = 1/2", "HSE06": 13.3, "DD-PBE0": 13.2, "r²SCAN": 15.0, "PBEsol": 12.1}, {"member": "Ca_Al, S = 1/2", "HSE06": 97.4, "DD-PBE0": 96.5, "r²SCAN": 112.0, "PBEsol": 67.3}, {"member": "Ge_Al, S = 1/2", "note": "never the lowest charge", "HSE06": 91.7, "DD-PBE0": 91.8, "r²SCAN": 94.5, "PBEsol": 83.7}, {"member": "H_i, S = 1/2", "note": "never the lowest charge", "HSE06": 20.1, "DD-PBE0": 20.0, "r²SCAN": 22.0, "PBEsol": 18.0}, {"member": "Hf_Al, S = 1/2", "note": "In PBEsol this coupling differs between the one k-point and a mesh by 21% of the larger.", "HSE06": 29.1, "DD-PBE0": 29.3, "r²SCAN": 32.4, "PBEsol": 31.2}, {"member": "Li_Al, S = 1", "HSE06": 45.4, "DD-PBE0": 44.9, "r²SCAN": 52.2, "PBEsol": 31.5}, {"member": "Mg_Al, S = 1/2", "HSE06": 80.6, "DD-PBE0": 79.8, "r²SCAN": 85.2, "PBEsol": 47.3}, {"member": "O_N, S = 1/2", "note": "never the lowest charge", "HSE06": 49.0, "DD-PBE0": 49.0, "r²SCAN": 52.7, "PBEsol": 46.5}, {"member": "S_N, S = 1/2", "HSE06": 56.5, "DD-PBE0": 56.6, "r²SCAN": 59.5, "PBEsol": 54.5}, {"member": "Ti_Al, S = 1/2", "note": "the PAW file's error in its metal's a is large", "HSE06": -4.56, "DD-PBE0": -4.5, "r²SCAN": -3.12, "PBEsol": -4.57}, {"member": "Zn_Al, S = 1/2", "HSE06": 76.4, "DD-PBE0": 75.5, "r²SCAN": 83.9, "PBEsol": 49.4}, {"member": "Zr_Al, S = 1/2", "note": "a small coupling of Zr is rough; the PAW file's error in its metal's a is large", "HSE06": -4.19, "DD-PBE0": -4.07, "r²SCAN": -1.85, "PBEsol": -3.12}, {"member": "v_Al, S = 3/2", "HSE06": 33.2, "DD-PBE0": 32.9, "r²SCAN": 38.8, "PBEsol": 27.0}, {"member": "v_N, S = 1/2", "HSE06": 31.6, "DD-PBE0": 31.6, "r²SCAN": 33.7, "PBEsol": 30.5}], "agreement": {"margin": 1.0, "all methods": {"on_each_member's_sign": {"agree": 15, "disagree": 0}, "on_each_pair's_order": {"agree": 91, "disagree": 8, "too_close_to_tell": 6}}, "DD-PBE0 against HSE06": {"on_each_member's_sign": {"agree": 15, "disagree": 0}, "on_each_pair's_order": {"agree": 104, "disagree": 0, "too_close_to_tell": 1}, "mean_difference": -0.241, "mean_absolute_difference_as_percent_of_the_mean_size": 0.7, "mean_absolute_difference_in_changes_between_members_as_percent_of_their_mean_size": 1.1}, "r²SCAN against HSE06": {"on_each_member's_sign": {"agree": 15, "disagree": 0}, "on_each_pair's_order": {"agree": 102, "disagree": 0, "too_close_to_tell": 3}, "mean_difference": 5.32, "mean_absolute_difference_as_percent_of_the_mean_size": 11.0, "mean_absolute_difference_in_changes_between_members_as_percent_of_their_mean_size": 12.0}, "PBEsol against HSE06": {"on_each_member's_sign": {"agree": 15, "disagree": 0}, "on_each_pair's_order": {"agree": 92, "disagree": 8, "too_close_to_tell": 5}, "mean_difference": -9.79, "mean_absolute_difference_as_percent_of_the_mean_size": 21.1, "mean_absolute_difference_in_changes_between_members_as_percent_of_their_mean_size": 33.1}}}]}